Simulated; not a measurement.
{"formula": "Sc8Ni3", "space_group": "C2/m", "property": "Bader charges", "method": {"name": "r²SCAN, with Bader's analysis of the density", "program": "our DFT code", "known_error": "In our tests on over 100 crystals, our DFT code's and VASP's mean charges of an element differed by 0.01 e in the median, and by about 0.3 e at most, in perchlorates, where our DFT code's match a calculation with all the electrons."}, "notes": ["Sites are numbered by element in the order of the structure's list, and are given only where an element's atoms differ by 0.05 e or more.", "A Bader charge is not an oxidation state: in a salt it's usually smaller, and in an alloy it also counts how the atoms share the space.", "Our own script averages the atoms' charges, and gives any maximum of the density on a bond between two like atoms of a non-metal or metalloid to those atoms.", "Electrons between the atoms, as in an electride, count as an atom's unless the density has a maximum there."], "caution": "The crystal's structure or ground state is in some doubt; see the notes after the results.", "values": {"mean_charges_e": {"Sc": 1.19, "Ni": -3.18}, "charges_of_unlike_sites_e": {"Sc1": 1.08, "Sc2": 1.28, "Sc3": 1.19, "Sc4": 1.21, "Ni1": -3.29, "Ni2": -3.13}, "mean_basin_volumes_Å3": {"Sc": 14.1, "Ni": 33.9}}, "structure": {"cell": {"a": 15.67, "b": 4.658, "c": 6.208, "beta": 108.94}, "sites": [["Sc", "4i", 0.0963, 0, 0.4504], ["Sc", "4i", 0.1704, 0, 0.9726], ["Sc", "4i", 0.3024, 0, 0.6889], ["Sc", "4i", 0.4674, 0, 0.2105], ["Ni", "2a", 0, 0, 0], ["Ni", "4i", 0.3181, 0, 0.3005]], "relaxed_in": "r²SCAN", "starting_structure": "a guess, made by putting other elements into another crystal's structure, and relaxing or resizing it with learned potentials"}, "ground_state": {"method": "r²SCAN", "program": "our DFT code", "energy_above_hull_meV_per_atom": 12, "magnetic_order": "ferromagnetic", "kind_of_order_is_decided_in_this_method": false}, "notes_on_the_results": {"notes": ["The remaining notes are on the crystal's structure and ground state.", "The magnetic order is undecided, since the lowest states are too close to rank with confidence. DFT often gives a metal weak moments that the real one lacks, so this one's may not be real."]}, "run_times": {"this_property": ["Our DFT code, r²SCAN single point with Bader charges (11 atoms, 432 k-points, spin-polarised): 76 s on 16 vCPUs (AMD EPYC)."]}}